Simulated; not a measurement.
{"reaction": "Ir(acac)(cod) + (CH3)3CNH2 → Ir((CH3)3CNH)(cod) + Hacac", "what": "Protolysis in the gas: the (CH3)3CNH of (CH3)3CNH2 takes the place of acac on Ir, and that leaves with its H.", "abbreviations": {"Hacac": "acetylacetone (enol), C5H8O2", "acac": "acetylacetonate, C5H7O2", "cod": "1,5-cyclooctadiene, C8H12"}, "about": "One reaction of two uncharged molecules in the gas. The first is a precursor for atomic layer or chemical vapour deposition, a fragment of one or the product of its earlier exchanges, and the other a co-reactant, etchant, by-product or radical that it may meet. Such reactions run where doses overlap, and are only analogues of those on a surface. The reaction was listed by rule, so the same pair may react faster in another way, and its molecules may never have been made. Each is taken as a monomer, though some, such as BH3 and many of Al's, dimerise. Formulas show which atoms are joined, and no multiple bonds.", "method": {"program": "PySCF 2.15.1, in Gaussian basis sets with density fitting. Elements beyond Kr have scalar-relativistic core potentials, and lighter ones no relativity.", "search": "The learned potential OrbMol-v2 searched each molecule's shapes, conformers and spins. It sought the path from random guesses with the bonds half made, and by drawing the free molecules together, and followed each saddle down on both sides. Isomers of one complex are taken to interconvert freely.", "structures": "The lowest few forms of each molecule and the lowest path's saddles were relaxed in ωB97X-D3(BJ), in def2-TZVP with def2-SVP on C and H. So were that path's intermediates, and the reactants' complex and the deepest one where the potential binds them by over 34 kJ/mol, in one whole spin. That functional also gave the harmonic vibrations (by finite differences), the dipoles, the Mayer bond orders and the Hirshfeld charges, whose free atoms are spherical, spin-restricted Hartree–Fock ones.", "energies": "Single points on those structures in def2-TZVPD, with no counterpoise correction. ωB97M-V is the main method, and each molecule has the spin that is lowest in it. Open shells are unrestricted, and so is a singlet saddle, pair's complex or molecule with a partly filled d shell, where ωB97X-D3(BJ) finds that lower. Those states were tested for stability only in that functional, from which the others start. The d⁰ molecules of Cr, Ru and Os were tested too, unless a doubt says otherwise, but are taken as open shells only where all four functionals prefer that by 8 kJ/mol or more, since exact exchange favours it. Other singlet molecules are restricted and untested. r²SCAN has no exact exchange, and usually puts barriers too low. Spin–orbit coupling is left out, but for the levels of free O, OH and halogen atoms, which are from separate first-order PBE0 runs in our DFT code.", "thermal_terms": "Ideal gases at 1 bar, of rigid rotors with unscaled harmonic vibrations, each in one conformer. The entropy of modes under about 100 cm⁻¹ is damped by Grimme's formula. All the methods share these terms.", "rates": "Transition-state theory from the free reactants over each saddle, with Eckart's tunnelling. That is in series with their meeting, as hard spheres 5 Å across, and with the products' parting, by detailed balance with such a meeting (or for a single product, with its falling apart at kT/h). They're forward rates, in the limit of high pressure, with any complex in a steady state. An error of 10 kJ/mol changes one eightfold at 300 °C. The shared entropies' error can be tenfold too, and isn't in the spread."}, "known_errors": ["Against measurements on small molecules, ωB97M-V missed three of our five marks. Its reaction enthalpies are off by 7 kJ/mol on average (8%) in 27 cases with no transition metal, which passed, and by 20 (24%) in 14 with one, which missed. Its 16 rates of abstraction are off threefold on average, which passed. Its 12 other rates are off twentyfold, and their changes between like cases by 106%, which missed. The worst are its only two of transition metals: Ti(NMe2)4 with NH3 is ten million times too slow, for no known reason, and Fe(CO)4 with H2, which changes spin, 20,000 times too fast. Its 20 activation energies are off by 7 kJ/mol (42%), which missed. In that order CCSD(T), which lacks that Ti case, is off by 6%, 16%, elevenfold, eightfold and 21%. Four more cases have no calculated rate. Nearly all the rates are of silanes and germanes, and none is of Mo, W, Ru, Rh or Ir, nor of an exchange between centres, a silylation, an addition to an oxo or a transfer of O.", "In 47 random cases with a rate, most of them small, a separate search from other random starts gave one over ten times higher in 1 (2%), by 300,000 times, and over ten times lower in 2.", "DFT refines only the potential's lowest saddle for a stage, unless that fails. "], "molecules": {"Ir(acac)(cod)": {"spin": "singlet", "reacting_bonds": ["Ir–O 2.06 Å, order 0.44; summed over that group's 2 donor atoms, 0.87"], "charges_e": ["Ir +0.20"], "dipole_D": 1.87, "symmetry_number": 2}, "(CH3)3CNH2": {"spin": "singlet", "reacting_bonds": ["H–N 1.02 Å, order 0.99"], "dipole_D": 1.29, "symmetry_number": 1}, "Ir((CH3)3CNH)(cod)": {"spin": "singlet", "reacting_bonds": ["Ir–N 1.95 Å, order 0.85"], "charges_e": ["Ir +0.21"], "dipole_D": 1.12, "symmetry_number": 1}, "Hacac": {"spin": "singlet", "reacting_bonds": ["H–O 1.01 Å, order 0.86"], "dipole_D": 3.23, "symmetry_number": 1}}, "reaction_enthalpy_at_298_K_kJ_mol": {"ωB97M-V": 150.7, "PW6B95-D3(BJ)": 145.5, "PBE0-D3(BJ)": 138.6, "r²SCAN-D4": 145.4, "range": "12.1 kJ/mol, 8% of their mean size", "signs": "agree"}, "of_which_zero_point_kJ_mol": -5.8, "reaction_entropy_at_298_K_J_mol_K": 14.4, "ωB97M-V_reaction_free_energy_at_1_bar_kJ_mol": {"100 °C": 145.5, "200 °C": 144.2, "300 °C": 143.0, "400 °C": 141.8}, "paths": [{"whole_spin": "singlet", "tries": 76, "path": "The lowest found. A lower one may exist.", "stages": [{"no_barrier": "On the potential the free products can fall together into the reactants' complex with no barrier. ωB97X-D3(BJ) single points at 21 places on that approach, from +11 to -193 kJ/mol over those molecules in their lowest spins, show none over 4 kJ/mol, though one between two of them wouldn't show, and that functional and basis tend to bind more than ωB97M-V does."}], "lowest_complexes_found": [{"what": "the reactants' complex", "enthalpy_over_the_free_reactants_at_298_K_kJ_mol": {"ωB97M-V": -28.5, "PW6B95-D3(BJ)": -20.7, "PBE0-D3(BJ)": -21.5, "r²SCAN-D4": -22.1, "range": "7.8 kJ/mol, 34% of their mean size", "signs": "agree"}, "entropy_at_298_K_J_mol_K": -187.3, "parting": ["Ir–O 2.07 Å, order 0.40; summed over that group's 2 donor atoms, 0.68", "H–N 1.02 Å, order 0.93"], "forming": ["Ir–N 2.32 Å, order 0.26", "H–O 2.50 Å, order 0.00"], "charge_on_the_first_reactants_atoms_e": -0.19}]}], "rates": {"no_saddle": "The methods enter only by the reaction's free energy, so their agreement says nothing of the rate's error.", "°C": [100, 200, 300, 400], "log10_rate_constant_cm3_per_molecule_and_s": {"ωB97M-V": [-30.0, -25.5, -22.5, -20.5], "PW6B95-D3(BJ)": [-29.2, -24.9, -22.1, -20.1], "PBE0-D3(BJ)": [-28.3, -24.1, -21.4, -19.5], "r²SCAN-D4": [-29.2, -24.9, -22.1, -20.1], "range": [1.7, 1.4, 1.1, 1.0]}, "ωB97M-V_log10_chance_per_collision": [-20.4, -16.0, -13.1, -11.1], "ωB97M-V_limited_at_300_°C_by": "the products' parting, so this is only a ceiling, and the need to line up can make the real rate far lower"}, "run_times": ["search over shapes, conformers and spins, with the learned potential OrbMol-v2, 2 runs (35 to 36 atoms): 185 to 204 s each on 16 vCPUs (AMD EPYC).", "ωB97X-D3(BJ) relaxations and vibrations, and single points in four functionals, in PySCF, 2 runs (35 to 36 atoms): 6,619 to 8,661 s each on 16 vCPUs (AMD EPYC).", "search over shapes, conformers and spins, with the learned potential OrbMol-v2, 2 runs (15 to 16 atoms): 31 to 67 s each on 4 vCPUs (AMD EPYC).", "ωB97X-D3(BJ) relaxations and vibrations, and single points in four functionals, in PySCF (16 atoms): 340 s on 4 vCPUs (AMD EPYC).", "ωB97X-D3(BJ) relaxations and vibrations, and single points in four functionals, in PySCF (15 atoms): 399 s on 8 vCPUs (AMD EPYC).", "search for a reaction's path, with the learned potential OrbMol-v2 (51 atoms): 2,320 s on 16 vCPUs (Intel Xeon).", "ωB97X-D3(BJ) single points along a path, in PySCF (51 atoms): 3,844 s on 32 vCPUs (Intel Xeon).", "ωB97X-D3(BJ) relaxation of a complex, its vibrations, and single points in four functionals, in PySCF (51 atoms): 27,883 s on 32 vCPUs (Intel Xeon)."]}